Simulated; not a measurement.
{"material": "Pnma PbBi₂S₄(001) on P4mm PbTiO₃(100)", "family": "junctions of semiconductors and insulators", "design": {"substrate": "PbTiO3", "film": "PbBi2S4", "fit": 1}, "method": "One abrupt interface between two stoichiometric slabs in vacuum, at 0 K, with the film strained to the substrate. Indices are on the axes of each space group's standard setting. Each crystal was relaxed beforehand in r²SCAN+rVV10 in VASP. The learned potential PET-MAD ranked its faces and endings, and with D3 chose the arrangement, and but for magnetic metals and some other magnets set the film's thinning and inner displacements and each slab's far face, which DFT holds as they are. r²SCAN+rVV10 in our DFT code (PAW, 480 eV, dipole correction) relaxed up to 6 Å on each side of the interface, and the same atoms of each slab alone, for up to three pairs of endings. The values are those of the pair with the highest work of separation less the cost of its two cuts, which is the potential's less what the bare slabs gain in DFT. Band edges are those of the unstrained bulk crystals in HSE06, plus any spin–orbit shift, lined up by the atoms' potentials in each slab's middle, and followed to the interface along any field there. The spin–orbit shifts of PbTiO₃ and PbBi₂S₄ are HSE06's own, on that build. They're how far the whole zone's edges move, against the mean potential, when the coupling is turned on.", "check_against_measurements": {"summary": "The valence offsets were compared with published measurements on 103 pairs, whatever face was measured, and the conduction offsets on 40, many of them derived from measured gaps. They were 0.91 and 0.93 eV off (root mean square). Half of the valence offsets were within 0.38 eV, but 19 missed by over 1 eV, and the worst by 3.9 eV. Sorted afterwards, those with a face that is said to be made neutral by a partly filled plane, or with a warning of a field, did no better than predicting no change, and those with a gap of over 6 eV were about 1.2 eV off. The work and the dipole are unchecked. About a fifth of the library was added after this comparison: most of its magnets, ordered alloys and semimetals, every crystal of over 24 atoms, and those with Pr, Nd or a noble gas.", "properties": {"valence offset": {"bar": "missed, with a mean error in a change of 0.92 eV, against a bar of 0.35 and 1.76 for predicting no change", "least_change_taken_as_resolved": "0.95 eV"}, "conduction offset": {"bar": "missed, with a mean error in a change of 0.70 eV, against a bar of 0.35 and 1.42 for predicting no change", "least_change_taken_as_resolved": "0.95 eV"}}}, "warnings": ["Only those faces of PbBi₂S₄ that have small cells were tried, so it may have one of lower energy.", "Nothing tests how far the two crystals would react in time, or whether this interface could be grown. Other faces, endings or oxygen contents can give very different values."], "caution": "Some of these results are doubtful; see the notes after them.", "substrate": {"formula": "PbTiO3", "space_group": "P4mm", "lattice_lengths_A": [3.895, 3.895, 4.133], "face": "(100)", "cells_in_the_ending": 1, "outer_planes_before_relaxing": "TiO₂, PbO at 1.9 Å", "on_the_relaxed_bare_face": "each element's outermost atom lies at a depth of 0.0 Å for O, 0.2 Å for Ti and 1.8 Å for Pb", "hse06_gap_eV": 2.84, "r2scan_rvv10_gap_without_spin_orbit_coupling_eV": 2.0, "spin_orbit_coupling_included": true, "bare_ionisation_energy_eV": 6.11, "bare_electron_affinity_eV": 3.27}, "film": {"formula": "PbBi2S4", "space_group": "Pnma", "lattice_lengths_A": [11.753, 4.082, 14.526], "face": "(001)", "cells_in_the_ending": 1, "outer_planes_before_relaxing": "S₂, Pb at 0.9 Å, Bi₂S at 1.7 Å, S at 2.9 Å", "on_the_relaxed_bare_face": "each element's outermost atom lies at a depth of 0.0 Å for S, 1.2 Å for Pb and 1.4 Å for Bi", "note": "The lattice lengths are the unstrained crystal's, and the bare levels the strained film's.", "hse06_gap_eV": 1.12, "r2scan_rvv10_gap_without_spin_orbit_coupling_eV": 1.34, "spin_orbit_coupling_included": true, "bare_ionisation_energy_eV": 6.29, "bare_electron_affinity_eV": 5.17}, "fit": "1 cell of PbBi₂S₄(001) on 3 of PbTiO₃(100), with [010] along [001], in 48.3 Å² and 131 atoms; the film is strained by +1.2% and −0.6% in the plane and −0.3% along its normal", "values": {"valence_offset_eV": 0.39, "conduction_offset_eV": -1.33, "work_of_separation_J_per_m2": 0.93, "shortest_distance_across_A": 2.45, "interface_dipole_eV": 0.57, "alignment": "straddling (type I), with the lower conduction edge in PbBi₂S₄ and the higher valence edge in PbBi₂S₄"}, "standard_errors": {}, "definitions": {"valence_offset_eV": "The film's valence edge less the substrate's.", "conduction_offset_eV": "The film's conduction edge less the substrate's.", "work_of_separation_J_per_m2": "The energy to part the interface into two relaxed slabs, with the film still strained.", "shortest_distance_across_A": "The shortest distance between an atom of the substrate and one of the film.", "interface_dipole_eV": "How far joining raises the film's levels against the substrate's, from where a common vacuum level puts them."}, "search": ["the learned potential PET-MAD, with D3's dispersion, relaxed 32 placings of 2 pairs of endings, and has a work of separation of 0.97 J/m² for this one", "PbTiO₃ ends, before relaxing and in one cell of its face, in TiO₂, PbO at 1.9 Å", "PbBi₂S₄ ends, before relaxing and in one cell of its face, in S₂, Pb at 0.9 Å, Bi₂S at 1.7 Å, S at 2.9 Å"], "other_endings": ["in the same DFT with PbTiO₃ ending in PbO, TiO₂ at 1.9 Å, which ranks 0.61 J/m² behind: valence offset −0.84 eV, conduction offset −2.56 eV, dipole +0.34 eV and work of separation 0.32 J/m², with a bare ionisation energy of 5.12 eV for PbTiO₃ and S–Pb nearest across (its joined cell's furthest atom, of S, moved 0.31 Å)"], "bonding": "shortest distance across 2.45 Å (Pb–O, the film's atom first); contacts within 1.17 times their covalent radii and 0.7 Å of both atoms' shortest: Pb–O 2.1 per nm² at 2.45 Å, S–Ti 6.2 per nm² at 2.53–2.62 Å", "structure": {"cell_A": [[0.0, 4.133, 0.0], [-11.686, 0.0, 0.0], [0.0, 0.0, 61.44]], "symbols": "Pb O Ti O O Pb O Ti O O Pb O Ti O O Pb O Ti O O Pb O Ti O O Pb O Ti O O Pb O Ti O O Pb O Ti O O Pb O Ti O O Pb O Ti O O Pb O Ti O O Pb O Ti O O Pb O Ti O O Pb O Ti O O Pb O Ti O O S S Pb Bi Bi S S S S Bi Bi Pb S S S S Pb Bi Bi S S S S Bi Bi Pb S S S S Pb Bi Bi S S S S Bi Bi Pb S S S S Pb Bi Bi S S S S Bi Bi Pb S S", "substrate_atoms": 75, "positions_from_the_learned_potential_A": [[-7.78, 3.96, 6.96], [-5.85, 2.58, 6.94], [-5.84, 2.21, 8.79], [-5.85, 0.44, 8.8], [-7.79, 2.58, 8.82], [-7.78, 4.12, 10.82], [-5.85, 2.56, 10.8], [-5.84, 2.23, 12.73], [-5.84, 0.44, 12.73], [-7.79, 2.54, 12.73], [-7.79, 0.02, 14.68], [-5.84, 2.54, 14.68], [-5.84, 2.23, 16.62], [-5.84, 0.44, 16.62], [-7.79, 2.54, 16.62], [-7.79, 0.02, 18.57], [-5.84, 2.54, 18.57], [-5.84, 2.23, 20.51], [-5.84, 0.46, 20.51], [-7.8, 2.54, 20.52], [-7.77, 0.03, 22.54], [-5.83, 2.55, 22.43], [-5.85, 2.19, 24.33], [-5.84, 0.44, 24.29], [-7.78, 2.46, 24.29], [-3.89, 3.96, 6.96], [-1.95, 2.58, 6.94], [-1.94, 2.21, 8.79], [-1.95, 0.44, 8.8], [-3.9, 2.58, 8.82], [-3.89, 4.12, 10.82], [-1.95, 2.56, 10.8], [-1.95, 2.23, 12.73], [-1.95, 0.44, 12.73], [-3.9, 2.54, 12.73], [-3.9, 0.02, 14.68], [-1.95, 2.54, 14.68], [-1.95, 2.23, 16.62], [-1.95, 0.44, 16.62], [-3.9, 2.54, 16.62], [-3.9, 0.02, 18.57], [-1.95, 2.54, 18.57], [-1.95, 2.22, 20.51], [-1.93, 0.46, 20.51], [-3.88, 2.55, 20.51], [-3.93, 0.03, 22.54], [-1.88, 2.53, 22.48], [-2.03, 2.23, 24.36], [-1.9, 0.45, 24.44], [-3.9, 2.5, 24.34], [-11.68, 3.96, 6.96], [-9.74, 2.58, 6.94], [-9.73, 2.21, 8.79], [-9.74, 0.44, 8.8], [-0.0, 2.58, 8.82], [-11.68, 4.12, 10.82], [-9.74, 2.56, 10.8], [-9.74, 2.23, 12.73], [-9.74, 0.44, 12.73], [0.0, 2.54, 12.73], [0.0, 0.02, 14.68], [-9.74, 2.54, 14.68], [-9.74, 2.23, 16.62], [-9.74, 0.44, 16.62], [0.0, 2.54, 16.62], [0.0, 0.02, 18.57], [-9.74, 2.54, 18.57], [-9.74, 2.23, 20.51], [-9.75, 0.46, 20.51], [-0.0, 2.56, 20.49], [-11.68, 0.01, 22.47], [-9.81, 2.53, 22.48], [-9.68, 2.23, 24.36], [-9.78, 0.46, 24.43], [-11.68, 2.56, 24.59], [-4.05, 2.68, 54.5], [-0.65, 0.61, 54.26], [-6.57, 2.68, 53.3], [-2.96, 0.62, 53.11], [-11.13, 2.68, 52.76], [-9.05, 0.62, 52.8], [-5.76, 0.61, 51.54], [-1.8, 2.68, 51.2], [-10.24, 2.68, 50.06], [-8.5, 0.62, 50.15], [-4.56, 2.68, 49.73], [-0.85, 0.63, 49.19], [-6.82, 2.68, 48.48], [-3.55, 0.61, 48.32], [-9.4, 0.61, 47.24], [-0.98, 2.68, 47.07], [-6.69, 0.63, 46.37], [-10.39, 2.66, 45.73], [-2.56, 0.61, 45.58], [-4.37, 2.67, 45.48], [-7.68, 2.66, 44.33], [-11.5, 0.64, 43.98], [-3.13, 0.61, 42.84], [-4.94, 2.67, 42.74], [-8.8, 0.62, 42.58], [-0.81, 2.65, 41.95], [-6.53, 0.61, 41.24], [-9.79, 2.67, 41.08], [-3.95, 2.67, 40.0], [-0.68, 0.61, 39.83], [-6.65, 2.65, 39.13], [-2.96, 0.63, 38.49], [-10.78, 2.67, 38.33], [-8.98, 0.61, 38.24], [-5.66, 0.63, 37.09], [-1.84, 2.65, 36.75], [-10.21, 2.67, 35.6], [-8.4, 0.61, 35.5], [-4.55, 2.66, 35.34], [-0.85, 0.63, 34.71], [-6.82, 2.68, 34.0], [-3.55, 0.61, 33.84], [-9.4, 0.61, 32.76], [-0.98, 2.68, 32.59], [-6.69, 0.63, 31.89], [-10.37, 2.67, 31.12], [-2.19, 0.57, 31.11], [-3.87, 2.76, 30.04], [-7.73, 2.58, 29.98], [-0.01, 0.58, 29.6], [-2.05, 2.37, 26.95], [-3.89, 3.92, 27.71], [-7.85, 0.95, 27.9], [-0.02, 0.24, 26.28], [-5.9, 2.47, 26.86], [-9.58, 2.57, 26.94]], "relaxed_positions_A": [[-7.78, 3.96, 6.96], [-5.85, 2.58, 6.94], [-5.84, 2.21, 8.79], [-5.85, 0.44, 8.8], [-7.79, 2.58, 8.82], [-7.78, 4.12, 10.82], [-5.85, 2.56, 10.8], [-5.84, 2.23, 12.73], [-5.84, 0.44, 12.73], [-7.79, 2.54, 12.73], [-7.79, 0.02, 14.68], [-5.84, 2.54, 14.68], [-5.84, 2.23, 16.62], [-5.84, 0.44, 16.62], [-7.79, 2.54, 16.62], [-7.79, 0.02, 18.57], [-5.84, 2.54, 18.57], [-5.84, 2.23, 20.5], [-5.84, 0.45, 20.51], [-7.8, 2.54, 20.53], [-7.76, 0.04, 22.54], [-5.83, 2.56, 22.43], [-5.85, 2.19, 24.33], [-5.84, 0.44, 24.29], [-7.79, 2.46, 24.29], [-3.89, 3.96, 6.96], [-1.95, 2.58, 6.94], [-1.94, 2.21, 8.79], [-1.95, 0.44, 8.8], [-3.9, 2.58, 8.82], [-3.89, 4.12, 10.82], [-1.95, 2.56, 10.8], [-1.95, 2.23, 12.73], [-1.95, 0.44, 12.73], [-3.9, 2.54, 12.73], [-3.9, 0.02, 14.68], [-1.95, 2.54, 14.68], [-1.95, 2.23, 16.62], [-1.95, 0.44, 16.62], [-3.9, 2.54, 16.62], [-3.9, 0.02, 18.57], [-1.95, 2.54, 18.57], [-1.95, 2.23, 20.5], [-1.93, 0.46, 20.51], [-3.88, 2.54, 20.52], [-3.93, 0.03, 22.53], [-1.88, 2.53, 22.48], [-2.03, 2.23, 24.36], [-1.89, 0.46, 24.44], [-3.9, 2.49, 24.33], [-11.68, 3.96, 6.96], [-9.74, 2.58, 6.94], [-9.73, 2.21, 8.79], [-9.74, 0.44, 8.8], [-0.0, 2.58, 8.82], [-11.68, 4.12, 10.82], [-9.74, 2.56, 10.8], [-9.74, 2.23, 12.73], [-9.74, 0.44, 12.73], [0.0, 2.54, 12.73], [0.0, 0.02, 14.68], [-9.74, 2.54, 14.68], [-9.74, 2.23, 16.62], [-9.74, 0.44, 16.62], [0.0, 2.54, 16.62], [0.0, 0.02, 18.57], [-9.74, 2.54, 18.57], [-9.74, 2.23, 20.51], [-9.75, 0.46, 20.52], [-0.0, 2.56, 20.5], [-11.69, 0.02, 22.46], [-9.81, 2.54, 22.48], [-9.67, 2.23, 24.37], [-9.79, 0.46, 24.44], [-11.68, 2.55, 24.6], [-4.05, 2.68, 54.49], [-0.65, 0.62, 54.26], [-6.57, 2.69, 53.3], [-2.96, 0.62, 53.11], [-11.13, 2.68, 52.76], [-9.05, 0.62, 52.8], [-5.77, 0.62, 51.54], [-1.81, 2.68, 51.19], [-10.25, 2.69, 50.05], [-8.5, 0.62, 50.15], [-4.56, 2.68, 49.73], [-0.85, 0.64, 49.18], [-6.82, 2.68, 48.48], [-3.55, 0.62, 48.32], [-9.4, 0.62, 47.24], [-0.98, 2.68, 47.07], [-6.7, 0.64, 46.37], [-10.39, 2.66, 45.73], [-2.57, 0.62, 45.57], [-4.37, 2.68, 45.48], [-7.68, 2.66, 44.33], [-11.51, 0.64, 43.98], [-3.14, 0.62, 42.83], [-4.94, 2.68, 42.74], [-8.8, 0.63, 42.58], [-0.81, 2.66, 41.95], [-6.53, 0.61, 41.24], [-9.79, 2.68, 41.07], [-3.95, 2.68, 40.0], [-0.69, 0.61, 39.83], [-6.66, 2.66, 39.13], [-2.96, 0.64, 38.49], [-10.79, 2.68, 38.33], [-8.98, 0.62, 38.24], [-5.66, 0.64, 37.09], [-1.84, 2.66, 36.74], [-10.22, 2.68, 35.59], [-8.41, 0.62, 35.5], [-4.55, 2.66, 35.34], [-0.85, 0.64, 34.7], [-6.82, 2.68, 34.0], [-3.55, 0.62, 33.84], [-9.4, 0.62, 32.76], [-0.98, 2.68, 32.59], [-6.7, 0.64, 31.89], [-10.37, 2.67, 31.1], [-2.2, 0.56, 31.11], [-3.91, 2.79, 30.04], [-7.7, 2.58, 29.99], [-0.02, 0.57, 29.62], [-2.06, 2.37, 26.96], [-3.89, 3.94, 27.69], [-7.84, 0.95, 27.9], [-0.03, 0.23, 26.25], [-5.9, 2.48, 26.84], [-9.56, 2.57, 26.96]], "largest_force_eV_per_A": 0.044}, "notes_on_the_results": {"warnings": ["The joined cell has rearranged, moving an atom of S in PbBi₂S₄ by 2.5 Å, and another search could end elsewhere.", "The comparison with measurements had no search of the whole zone, and took every spin–orbit shift from r²SCAN, so it doesn't test how the edges of PbTiO₃ and PbBi₂S₄ are found here."]}, "run_times": ["structure search with the learned potential PET-MAD and D3 (131 atoms): 347 s on 16 vCPUs (Intel Xeon).", "r²SCAN+rVV10 potentials and edges of a bulk crystal in our DFT code, 2 runs (5 to 28 atoms): 4 to 18 s each on 16 vCPUs (AMD EPYC, Intel Xeon).", "HSE06 band edges of a bulk crystal in our DFT code (5 atoms): 10 s on 16 vCPUs (AMD EPYC).", "HSE06 band edges of a bulk crystal in our DFT code (28 atoms): 17 s on 60 vCPUs (AMD EPYC).", "r²SCAN+rVV10 relaxation of a slab in our DFT code, 5 runs (56 to 131 atoms): 39 to 1,362 s each on 16 vCPUs (AMD EPYC, Intel Xeon).", "r²SCAN+rVV10 single point of a slab in our DFT code, 5 runs (56 to 131 atoms): 19 to 264 s each on 16 vCPUs (AMD EPYC, Intel Xeon).", "HSE06 band edges of PbTiO₃, at listed points and over the zone, in our DFT code (5 atoms): 12 s on 16 vCPUs (AMD EPYC).", "HSE06 band edges of PbTiO₃ over the zone, without and with spin–orbit coupling, each started from r²SCAN, in our DFT code (5 atoms): 39 s on 16 vCPUs (Intel Xeon).", "HSE06 band edges of PbBi₂S₄, at listed points and over the zone, in our DFT code (28 atoms): 31 s on 16 vCPUs (AMD EPYC).", "HSE06 band edges of PbBi₂S₄ over the zone, without and with spin–orbit coupling, each started from r²SCAN, in our DFT code (28 atoms): 359 s on 16 vCPUs (Intel Xeon)."]}